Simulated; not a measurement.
{"material": "P6₃/mmc Hf₂S(10-12) on P2/c MgWO₄(11-1)", "family": "metals on semiconductors and insulators", "design": {"substrate": "MgWO4", "film": "Hf2S", "fit": 1}, "method": "One abrupt interface between two stoichiometric slabs in vacuum, at 0 K, with the film strained to the substrate. Indices are on the axes of each space group's standard setting. Each crystal was relaxed beforehand in r²SCAN+rVV10 in VASP. The learned potential PET-MAD ranked its faces and endings, and with D3 chose the arrangement, and but for magnetic metals and some other magnets set the film's thinning and inner displacements and each slab's far face, which DFT holds as they are. r²SCAN+rVV10 in our DFT code (PAW, 480 eV, dipole correction) relaxed up to 6 Å on each side of the interface, and the same atoms of each slab alone, for up to three pairs of endings. The values are those of the pair with the highest work of separation less the cost of its two cuts, which is the potential's less what the bare slabs gain in DFT. Band edges are those of the unstrained bulk crystals in HSE06, plus any spin–orbit shift from r²SCAN in VASP, lined up by the atoms' potentials in each slab's middle, and followed to the interface along any field there.", "check_against_measurements": {"summary": "The barriers were compared with published measurements on 249 pairs, whatever face was measured and with a pair's two barriers related by its measured gap, and were 0.45 eV off for electrons and 0.53 for holes (root mean square), with the largest misses on wide gaps. Their differences between two substrates under one metal beat predicting none, though for electrons only narrowly without the gaps of over 5 eV, but those between two metals on one substrate didn't: they were 0.44 eV off against 0.38, though 70% of those measured at 0.2 eV or more had the right sign. The works were compared with those of 62 pairs, mostly from liquid drops on ceramics or glass and then raised by 28% (the median by which the solid metals' calculated surface energies exceed their liquids' measured surface tensions), and were 0.76 J/m² too high on average, most of all on nitrides, SiC and diamond, and their differences were worse than predicting none (1.04 against 0.54 J/m²). The dipole is unchecked. Where two metals' barriers were calculated to differ by 0.65 eV or more, the measured difference was typically a third of that, so a ranking of metals is the calculation's, and may not hold in real contacts. The 25 electron barriers that were calculated at 0.6 eV or less, with 1.5 eV or more for holes, were 0.5 eV too low on average. About a fifth of the library was added after this comparison: most of its magnets, ordered alloys and semimetals, every crystal of over 24 atoms, and those with Pr, Nd or a noble gas. Eleven electron barriers with those metals, seven of them Cr's, were then 0.77 eV off, or 0.43 without Cr on BN, which was 2.2 eV too low. Three more were stopped unfinished.", "properties": {"electron barrier": {"bar": "missed, with an error in a change of substrate of 0.63 eV, against a bar of 0.40 and 1.31 for predicting no change", "least_change_taken_as_resolved": "0.65 eV"}, "hole barrier": {"bar": "missed, with an error in a change of substrate of 0.80 eV, against a bar of 0.40 and 1.71 for predicting no change", "least_change_taken_as_resolved": "0.8 eV"}}, "failed": {"a barrier's change between two metals on one substrate": "an error of 0.44 eV, against a bar of 0.40 and 0.38 for predicting no change", "work of separation": "an error in a change of 1.04 J/m², against a bar of 0.45 and 0.54 for predicting no change"}}, "known_limit": "Against measurements of liquid metals on crystals with a gap, this method's works of separation did worse than predicting no change. They are those of ideal, clean faces, and can be many times the measured ones, above all on diamond, SiC and nitrides.", "warnings": ["Nothing tests how far the two crystals would react in time, or whether this interface could be grown. Other faces, endings or oxygen contents can give very different values."], "caution": "Some of these results are doubtful; see the notes after them.", "substrate": {"formula": "MgWO4", "space_group": "P2/c", "lattice_lengths_A": [4.658, 5.651, 4.908], "face": "(11-1)", "cells_in_the_ending": 1, "outer_planes_before_relaxing": "O₂, O at 0.4 Å, MgWO₂ at 1.0 Å, MgW at 1.3 Å", "on_the_relaxed_bare_face": "each element's outermost atom lies at a depth of 0.0 Å for O, 1.3 Å for Mg and 1.4 Å for W", "hse06_gap_eV": 4.81, "r2scan_rvv10_gap_without_spin_orbit_coupling_eV": 3.78, "spin_orbit_coupling_included": true, "bare_ionisation_energy_eV": 8.9, "bare_electron_affinity_eV": 4.09}, "film": {"formula": "Hf2S", "space_group": "P6_3/mmc", "lattice_lengths_A": [3.366, 3.366, 11.71], "face": "(10-12)", "cells_in_the_ending": 1, "outer_planes_before_relaxing": "Hf, Hf at 0.7 Å, Hf₂S₂ at 1.7 Å, Hf at 2.6 Å", "on_the_relaxed_bare_face": "each element's outermost atom lies at a depth of 0.0 Å for Hf and 1.3 Å for S", "note": "The lattice lengths are the unstrained crystal's, and the bare levels the strained film's.", "bare_work_function_eV": 3.95}, "fit": "2 cells of Hf₂S(10-12) on 2 of MgWO₄(11-1), with [1-210] along [101], in 88.8 Å² and 228 atoms; the film is strained by +1.8% and −0.9% in the plane and −0.2% along its normal", "values": {"electron_barrier_eV": 0.24, "hole_barrier_eV": 4.57, "work_of_separation_J_per_m2": 3.19, "shortest_distance_across_A": 1.99, "interface_dipole_eV": -0.38}, "standard_errors": {"electron_barrier_eV": 0.2, "hole_barrier_eV": 0.2, "interface_dipole_eV": 0.2}, "definitions": {"electron_barrier_eV": "The substrate's conduction edge less the Fermi level.", "hole_barrier_eV": "The Fermi level less the substrate's valence edge.", "work_of_separation_J_per_m2": "The energy to part the interface into two relaxed slabs, with the film still strained.", "shortest_distance_across_A": "The shortest distance between an atom of the substrate and one of the film.", "interface_dipole_eV": "How far joining raises the film's levels against the substrate's, from where a common vacuum level puts them.", "standard_errors": "Rough allowances for tied endings, a field in a slab, charge in r²SCAN's bands or a semimetal's gap on the k-mesh. They aren't statistical, and leave out the method's own error."}, "search": ["the learned potential PET-MAD, with D3's dispersion, relaxed 48 placings of 3 pairs of endings, and has a work of separation of 3.13 J/m² for this one", "MgWO₄ ends, before relaxing and in one cell of its face, in O₂, O at 0.4 Å, MgWO₂ at 1.0 Å, MgW at 1.3 Å", "Hf₂S ends, before relaxing and in one cell of its face, in Hf, Hf at 0.7 Å, Hf₂S₂ at 1.7 Å, Hf at 2.6 Å"], "other_endings": ["in the same DFT with Hf₂S ending in Hf, Hf₂S₂ at 1.0 Å, Hf at 1.9 Å, Hf at 2.6 Å, which ranks 1.04 J/m² behind: electron barrier 0.28 eV, hole barrier 4.53 eV, dipole −0.81 eV and work of separation 2.08 J/m², with a bare work function of 3.56 eV for Hf₂S and Hf–O nearest across (its joined cell's furthest atom, of O, moved 0.77 Å; less sure, for charge in r²SCAN's own bands, a rearranged bare slab and the start of a reaction or of mixing)", "in the same DFT with Hf₂S ending in Hf₂S₂, Hf at 1.0 Å, Hf at 1.7 Å, Hf₂S₂ at 2.7 Å, which ranks 1.36 J/m² behind: electron barrier 0.34 eV, hole barrier 4.47 eV, dipole −0.35 eV and work of separation 1.85 J/m², with a bare work function of 4.08 eV for Hf₂S and Hf–O nearest across (its joined cell's furthest atom, of O, moved 0.82 Å; less sure, for charge in r²SCAN's own bands, a rearranged bare slab and the start of a reaction or of mixing)"], "bonding": "shortest distance across 1.99 Å (Hf–O, the film's atom first); contacts within 1.17 times their covalent radii and 0.7 Å of both atoms' shortest: Hf–O 20.3 per nm² at 1.99–2.62 Å, Hf–W 3.4 per nm² at 2.64–2.77 Å", "structure": {"cell_A": [[6.74, 0.0, 0.0], [-0.354, 13.181, 0.0], [0.0, 0.0, 46.08]], "symbols": "O O O Mg W O O W Mg O O O O O O Mg W O O W Mg O O O O O O Mg W O O W Mg O O O O O O Mg W O O W Mg O O O O O O Mg W O O W Mg O O O O O O Mg W O O W Mg O O O O O O Mg W O O W Mg O O O O O O Mg W O O W Mg O O O O O O Mg W O O W Mg O O O O O O Mg W O O W Mg O O O O O O Mg W O O W Mg O O O O O O Mg W O O W Mg O O O O O O Mg W O O W Mg O O O O O O Mg W O O W Mg O O O Hf S S Hf Hf Hf Hf S S Hf Hf Hf Hf S S Hf Hf Hf Hf S S Hf Hf Hf Hf S S Hf Hf Hf Hf S S Hf Hf Hf Hf S S Hf Hf Hf Hf S S Hf Hf Hf Hf S S Hf Hf Hf Hf S S Hf Hf Hf", "substrate_atoms": 168, "positions_from_the_learned_potential_A": [[3.49, 5.18, 6.89], [6.05, 5.07, 6.87], [5.25, 0.62, 7.12], [3.32, 0.49, 7.65], [5.01, 4.01, 7.88], [1.34, 1.03, 7.68], [3.66, 2.73, 7.65], [3.06, 6.54, 7.97], [1.69, 3.04, 8.23], [6.36, 3.01, 8.56], [1.8, 5.0, 8.84], [4.56, 5.11, 9.22], [3.58, 0.33, 9.69], [6.27, 0.43, 9.83], [1.85, 2.36, 10.14], [6.57, 2.3, 10.57], [1.45, 5.57, 10.62], [4.55, 2.74, 10.76], [0.09, 4.42, 10.89], [3.21, 1.6, 11.04], [4.82, 4.83, 11.17], [2.78, 4.8, 11.53], [1.84, 0.16, 11.8], [4.55, 0.26, 11.96], [0.07, 2.06, 12.62], [2.77, 2.17, 12.81], [5.02, 4.12, 13.07], [3.01, 4.07, 13.52], [1.42, 0.71, 13.56], [1.01, 4.49, 13.69], [3.25, 6.17, 13.82], [6.38, 3.35, 13.95], [1.24, 6.59, 13.99], [5.97, 6.54, 14.44], [5.03, 1.89, 14.7], [1.0, 2.01, 14.89], [3.26, 3.8, 15.53], [5.96, 3.92, 15.72], [1.47, 5.87, 15.98], [6.21, 5.81, 16.43], [4.61, 2.46, 16.47], [4.2, 6.24, 16.6], [3.25, 1.32, 16.73], [2.84, 5.1, 16.86], [1.24, 1.74, 16.9], [5.97, 1.69, 17.35], [1.49, 3.64, 17.61], [4.19, 3.75, 17.8], [6.45, 5.55, 18.44], [2.42, 5.66, 18.63], [1.47, 1.02, 18.89], [6.21, 0.97, 19.34], [1.06, 4.2, 19.38], [4.2, 1.39, 19.5], [6.44, 3.06, 19.64], [2.84, 0.25, 19.77], [4.43, 3.49, 19.8], [2.43, 3.44, 20.26], [4.68, 5.38, 20.52], [0.64, 5.5, 20.7], [6.5, 0.65, 21.3], [2.42, 0.8, 21.56], [4.69, 2.8, 21.84], [2.68, 2.74, 22.29], [4.23, 6.01, 22.27], [0.69, 3.18, 22.47], [2.86, 4.89, 22.6], [6.1, 1.96, 22.56], [0.83, 5.39, 22.69], [5.56, 5.18, 23.21], [4.7, 0.48, 23.26], [0.71, 0.63, 23.55], [3.11, 2.56, 24.48], [5.77, 2.35, 24.36], [6.53, 4.1, 26.02], [4.92, 4.09, 24.76], [4.29, 1.05, 25.01], [3.28, 5.02, 25.28], [5.85, 6.92, 25.63], [1.79, 3.8, 25.69], [0.92, 0.38, 25.5], [5.31, 12.98, 25.68], [1.27, 1.99, 26.52], [4.64, 2.07, 26.61], [-0.05, 11.77, 6.89], [2.5, 11.66, 6.87], [1.7, 7.21, 7.12], [6.51, 7.08, 7.65], [1.47, 10.6, 7.88], [4.53, 7.62, 7.68], [0.11, 9.32, 7.65], [6.26, 13.13, 7.97], [4.88, 9.63, 8.23], [2.81, 9.6, 8.56], [4.99, 11.59, 8.84], [1.01, 11.7, 9.22], [0.04, 6.92, 9.69], [2.72, 7.02, 9.83], [5.04, 8.95, 10.14], [3.02, 8.89, 10.57], [4.64, 12.16, 10.62], [1.01, 9.34, 10.76], [3.28, 11.02, 10.89], [6.4, 8.19, 11.04], [1.27, 11.42, 11.17], [5.98, 11.39, 11.53], [5.03, 6.75, 11.8], [1.0, 6.86, 11.96], [3.26, 8.65, 12.62], [5.96, 8.76, 12.81], [1.47, 10.71, 13.07], [6.21, 10.66, 13.52], [4.61, 7.3, 13.56], [4.2, 11.08, 13.69], [-0.3, 12.76, 13.82], [2.84, 9.95, 13.95], [4.43, 13.18, 13.99], [2.43, 13.13, 14.44], [1.49, 8.48, 14.7], [4.19, 8.6, 14.89], [6.45, 10.4, 15.53], [2.42, 10.51, 15.72], [4.67, 12.46, 15.98], [2.66, 12.4, 16.43], [1.06, 9.05, 16.47], [0.65, 12.83, 16.6], [6.44, 7.91, 16.73], [6.03, 11.69, 16.86], [4.43, 8.33, 16.9], [2.43, 8.28, 17.35], [4.68, 10.23, 17.61], [0.64, 10.34, 17.8], [2.9, 12.14, 18.44], [5.61, 12.25, 18.63], [4.67, 7.61, 18.89], [2.66, 7.56, 19.34], [4.26, 10.79, 19.38], [0.65, 7.98, 19.5], [2.89, 9.66, 19.64], [6.03, 6.84, 19.77], [0.89, 10.08, 19.8], [5.62, 10.03, 20.26], [1.13, 11.97, 20.52], [3.84, 12.09, 20.7], [2.83, 7.29, 21.39], [5.62, 7.41, 21.57], [1.05, 9.33, 21.87], [5.78, 9.34, 22.1], [0.73, 12.48, 22.27], [3.81, 9.71, 22.45], [6.09, 11.36, 22.67], [2.42, 8.57, 22.75], [4.07, 11.76, 22.67], [2.07, 11.73, 23.21], [1.17, 7.16, 23.75], [3.93, 7.38, 23.59], [6.34, 9.37, 25.52], [2.09, 9.27, 24.5], [4.16, 10.65, 25.1], [2.27, 11.13, 25.17], [0.89, 7.97, 25.52], [0.73, 11.72, 26.38], [2.58, 13.14, 25.38], [5.57, 11.11, 26.26], [4.41, 8.41, 25.31], [2.78, 7.75, 26.39], [4.65, 9.58, 27.56], [1.25, 9.49, 27.63], [1.34, 6.21, 39.1], [1.4, 1.65, 39.17], [6.38, 8.14, 39.21], [6.43, 3.65, 38.95], [2.99, 10.51, 38.09], [6.48, 0.45, 37.6], [3.0, 7.47, 36.62], [6.45, 2.87, 36.51], [1.3, 9.44, 36.5], [1.36, 4.9, 36.42], [1.17, 11.93, 35.65], [1.42, 1.71, 34.89], [1.25, 8.75, 34.01], [1.36, 4.17, 33.93], [6.26, 10.77, 33.93], [6.37, 6.2, 33.84], [3.17, 0.04, 32.97], [6.43, 3.02, 32.3], [2.89, 10.08, 31.31], [6.36, 5.49, 31.36], [1.16, 12.07, 31.26], [1.28, 7.53, 31.29], [1.42, 1.34, 30.38], [1.31, 4.33, 29.73], [1.1, 11.44, 28.52], [1.3, 6.77, 28.92], [6.49, 0.33, 28.72], [6.34, 8.78, 28.67], [2.99, 2.63, 27.83], [6.54, 5.82, 27.12], [4.71, 6.21, 39.1], [4.77, 1.65, 39.17], [3.01, 8.14, 39.21], [3.06, 3.65, 38.95], [6.36, 10.51, 38.09], [3.11, 0.45, 37.6], [6.37, 7.47, 36.62], [3.08, 2.87, 36.51], [4.67, 9.44, 36.5], [4.73, 4.9, 36.42], [4.54, 11.93, 35.65], [4.79, 1.71, 34.89], [4.62, 8.75, 34.01], [4.73, 4.17, 33.93], [2.89, 10.77, 33.93], [3.0, 6.2, 33.84], [6.54, 0.04, 32.97], [3.06, 3.02, 32.29], [6.26, 10.09, 31.34], [3.01, 5.48, 31.35], [4.54, 12.1, 31.33], [4.64, 7.51, 31.24], [4.78, 1.36, 30.37], [4.7, 4.36, 29.68], [4.58, 11.41, 28.79], [4.68, 6.77, 28.74], [3.14, 0.21, 28.7], [2.94, 8.75, 28.52], [6.37, 2.71, 27.7], [2.87, 5.79, 27.11]], "relaxed_positions_A": [[3.49, 5.18, 6.89], [6.05, 5.07, 6.87], [5.25, 0.62, 7.12], [3.32, 0.49, 7.65], [5.01, 4.01, 7.88], [1.34, 1.03, 7.68], [3.66, 2.73, 7.65], [3.06, 6.54, 7.97], [1.69, 3.04, 8.23], [6.36, 3.01, 8.56], [1.8, 5.0, 8.84], [4.56, 5.11, 9.22], [3.58, 0.33, 9.69], [6.27, 0.43, 9.83], [1.85, 2.36, 10.14], [6.57, 2.3, 10.57], [1.45, 5.57, 10.62], [4.55, 2.74, 10.76], [0.09, 4.42, 10.89], [3.21, 1.6, 11.04], [4.82, 4.83, 11.17], [2.78, 4.8, 11.53], [1.84, 0.16, 11.8], [4.55, 0.26, 11.96], [0.07, 2.06, 12.62], [2.77, 2.17, 12.81], [5.02, 4.12, 13.07], [3.01, 4.07, 13.52], [1.42, 0.71, 13.56], [1.01, 4.49, 13.69], [3.25, 6.17, 13.82], [6.38, 3.35, 13.95], [1.24, 6.59, 13.99], [5.97, 6.54, 14.44], [5.03, 1.89, 14.7], [1.0, 2.01, 14.89], [3.26, 3.8, 15.53], [5.96, 3.92, 15.72], [1.47, 5.87, 15.98], [6.21, 5.81, 16.43], [4.61, 2.46, 16.47], [4.2, 6.24, 16.6], [3.25, 1.32, 16.73], [2.84, 5.1, 16.86], [1.24, 1.74, 16.9], [5.97, 1.69, 17.35], [1.49, 3.64, 17.61], [4.19, 3.75, 17.8], [6.45, 5.55, 18.44], [2.42, 5.66, 18.63], [1.47, 1.02, 18.89], [6.21, 0.97, 19.34], [1.06, 4.2, 19.38], [4.2, 1.39, 19.5], [6.44, 3.06, 19.64], [2.84, 0.25, 19.77], [4.43, 3.49, 19.8], [2.43, 3.44, 20.26], [4.68, 5.38, 20.52], [0.64, 5.5, 20.7], [6.5, 0.66, 21.33], [2.45, 0.79, 21.56], [4.71, 2.76, 21.8], [2.71, 2.71, 22.32], [4.23, 6.01, 22.27], [0.72, 3.17, 22.5], [2.9, 4.83, 22.59], [6.1, 1.99, 22.63], [0.9, 5.33, 22.67], [5.65, 5.23, 23.12], [4.75, 0.46, 23.35], [0.72, 0.63, 23.6], [2.98, 2.39, 24.49], [5.65, 2.48, 24.37], [6.69, 3.93, 26.14], [5.28, 4.49, 24.88], [4.26, 1.1, 25.07], [3.43, 4.87, 25.32], [5.93, 6.52, 25.61], [1.91, 3.68, 25.78], [1.04, 0.26, 25.57], [5.41, 12.82, 25.72], [1.37, 1.86, 26.65], [4.72, 1.87, 26.71], [-0.05, 11.77, 6.89], [2.5, 11.66, 6.87], [1.7, 7.21, 7.12], [6.51, 7.08, 7.65], [1.47, 10.6, 7.88], [4.53, 7.62, 7.68], [0.11, 9.32, 7.65], [6.26, 13.13, 7.97], [4.88, 9.63, 8.23], [2.81, 9.6, 8.56], [4.99, 11.59, 8.84], [1.01, 11.7, 9.22], [0.04, 6.92, 9.69], [2.72, 7.02, 9.83], [5.04, 8.95, 10.14], [3.02, 8.89, 10.57], [4.64, 12.16, 10.62], [1.01, 9.34, 10.76], [3.28, 11.02, 10.89], [6.4, 8.19, 11.04], [1.27, 11.42, 11.17], [5.98, 11.39, 11.53], [5.03, 6.75, 11.8], [1.0, 6.86, 11.96], [3.26, 8.65, 12.62], [5.96, 8.76, 12.81], [1.47, 10.71, 13.07], [6.21, 10.66, 13.52], [4.61, 7.3, 13.56], [4.2, 11.08, 13.69], [-0.3, 12.76, 13.82], [2.84, 9.95, 13.95], [4.43, 13.18, 13.99], [2.43, 13.13, 14.44], [1.49, 8.48, 14.7], [4.19, 8.6, 14.89], [6.45, 10.4, 15.53], [2.42, 10.51, 15.72], [4.67, 12.46, 15.98], [2.66, 12.4, 16.43], [1.06, 9.05, 16.47], [0.65, 12.83, 16.6], [6.44, 7.91, 16.73], [6.03, 11.69, 16.86], [4.43, 8.33, 16.9], [2.43, 8.28, 17.35], [4.68, 10.23, 17.61], [0.64, 10.34, 17.8], [2.9, 12.14, 18.44], [5.61, 12.25, 18.63], [4.67, 7.61, 18.89], [2.66, 7.56, 19.34], [4.26, 10.79, 19.38], [0.65, 7.98, 19.5], [2.89, 9.66, 19.64], [6.03, 6.84, 19.77], [0.89, 10.08, 19.8], [5.62, 10.03, 20.26], [1.13, 11.97, 20.52], [3.84, 12.09, 20.7], [2.84, 7.28, 21.41], [5.62, 7.43, 21.53], [1.04, 9.3, 21.87], [5.76, 9.35, 22.11], [0.72, 12.49, 22.3], [3.79, 9.74, 22.49], [6.09, 11.35, 22.65], [2.41, 8.57, 22.78], [4.06, 11.79, 22.67], [2.05, 11.72, 23.24], [1.2, 7.06, 23.72], [3.96, 7.36, 23.61], [6.39, 9.0, 25.99], [1.99, 9.17, 24.55], [4.26, 10.35, 25.22], [2.38, 10.99, 25.27], [0.96, 7.67, 25.55], [0.83, 11.59, 26.48], [2.69, 12.99, 25.44], [5.63, 11.06, 26.32], [4.49, 8.22, 25.41], [2.8, 7.57, 26.37], [4.61, 9.53, 27.71], [1.48, 9.47, 27.81], [1.43, 6.15, 39.23], [1.49, 1.59, 39.3], [6.47, 8.07, 39.33], [6.52, 3.58, 39.08], [3.08, 10.45, 38.21], [6.57, 0.38, 37.73], [3.09, 7.41, 36.75], [6.54, 2.81, 36.64], [1.39, 9.38, 36.63], [1.45, 4.84, 36.55], [1.26, 11.86, 35.77], [1.51, 1.65, 35.02], [1.34, 8.69, 34.14], [1.45, 4.11, 34.05], [6.35, 10.7, 34.05], [6.46, 6.13, 33.97], [3.26, -0.02, 33.1], [6.52, 2.96, 32.42], [2.98, 10.01, 31.5], [6.45, 5.43, 31.46], [1.25, 12.0, 31.39], [1.36, 7.48, 31.39], [1.51, 1.29, 30.51], [1.41, 4.23, 29.88], [1.12, 11.37, 28.63], [1.43, 6.69, 29.0], [6.58, 0.24, 28.86], [6.43, 8.73, 28.51], [3.05, 2.53, 27.97], [6.63, 5.64, 27.31], [4.8, 6.15, 39.23], [4.86, 1.59, 39.3], [3.1, 8.07, 39.33], [3.15, 3.58, 39.08], [6.45, 10.45, 38.21], [3.2, 0.38, 37.73], [6.46, 7.41, 36.75], [3.17, 2.81, 36.64], [4.76, 9.38, 36.63], [4.82, 4.84, 36.55], [4.63, 11.86, 35.77], [4.88, 1.65, 35.02], [4.71, 8.69, 34.14], [4.82, 4.11, 34.05], [2.98, 10.7, 34.05], [3.09, 6.13, 33.97], [6.63, -0.02, 33.1], [3.15, 2.96, 32.41], [6.37, 10.02, 31.42], [3.11, 5.43, 31.47], [4.63, 12.02, 31.45], [4.75, 7.48, 31.35], [4.87, 1.3, 30.5], [4.8, 4.28, 29.78], [4.7, 11.33, 28.91], [4.8, 6.71, 28.83], [3.23, 0.1, 28.8], [3.05, 8.69, 28.73], [6.45, 2.6, 27.8], [3.04, 5.62, 27.17]], "largest_force_eV_per_A": 0.028}, "notes_on_the_results": {"warnings": ["The Fermi level has reached r²SCAN's own conduction band, whose carriers hold it back, so the barriers are less sure. The edges are read just behind the relaxed atoms.", "The joined cell has rearranged, moving an atom of O in MgWO₄ by 1.9 Å, and another search could end elsewhere.", "The crystals have begun to react or mix, and the values include that. These atoms have lost at least half of their shortest bonds to their own crystal, and are bonded to the other: 2 O of MgWO₄ (from W to Hf).", "Alone, the slab of MgWO₄ has rearranged, moving an atom of O by 1.5 Å. Its bare levels are that slab's, and the work is measured against it."]}, "run_times": ["structure search with the learned potential PET-MAD and D3 (228 atoms): 983 s on 16 vCPUs (AMD EPYC).", "r²SCAN+rVV10 potentials and edges of a bulk crystal in our DFT code (12 atoms): 5 s on 16 vCPUs (AMD EPYC).", "HSE06 band edges of a bulk crystal in our DFT code (12 atoms): 13 s on 16 vCPUs (AMD EPYC).", "r²SCAN+rVV10 relaxation of a slab in our DFT code, 8 runs (60 to 228 atoms): 127 to 3,827 s each on 16 vCPUs (AMD EPYC, Intel Xeon).", "r²SCAN+rVV10 single point of a slab in our DFT code, 3 runs (228 atoms): 741 to 1,495 s each on 60 vCPUs (AMD EPYC, Intel Xeon).", "r²SCAN+rVV10 single point of a slab in our DFT code, 4 runs (60 to 168 atoms): 74 to 347 s each on 16 vCPUs (AMD EPYC)."]}